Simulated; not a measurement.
{"formula": "BaPd8O16", "space_group": "Pc", "property": "Bader charges", "method": {"name": "r²SCAN, with Bader's analysis of the density", "program": "our DFT code", "known_error": "In our tests on over 100 crystals, our DFT code's and VASP's mean charges of an element differed by 0.01 e in the median, and by about 0.3 e at most, in perchlorates, where our DFT code's match a calculation with all the electrons."}, "notes": ["Sites are numbered by element in the order of the structure's list, and are given only where an element's atoms differ by 0.05 e or more.", "A Bader charge is not an oxidation state: in a salt it's usually smaller, and in an alloy it also counts how the atoms share the space.", "Our own script averages the atoms' charges, and gives any maximum of the density on a bond between two like atoms of a non-metal or metalloid to those atoms.", "Electrons between the atoms, as in an electride, count as an atom's unless the density has a maximum there.", "The remaining notes are on the crystal's structure and ground state.", "Without a U, r²SCAN can turn an insulating oxide or halide with moments into a metal.", "r²SCAN can give a metal moments that are too large, or that the real one lacks, and can choose the wrong order."], "values": {"mean_charges_e": {"Ba": 1.72, "Pd": 1.46, "O": -0.84}, "charges_of_unlike_sites_e": {"O1": -0.85, "O2": -0.85, "O3": -0.8, "O4": -0.86, "O5": -0.85, "O6": -0.85, "O7": -0.83, "O8": -0.82, "O9": -0.82, "O10": -0.81, "O11": -0.87, "O12": -0.86, "O13": -0.86, "O14": -0.81, "O15": -0.85, "O16": -0.84}, "mean_basin_volumes_Å3": {"Ba": 25.4, "Pd": 11.3, "O": 11.8}}, "structure": {"cell": {"a": 9.658, "b": 6.189, "c": 13.927, "beta": 131.74}, "sites": [["Ba", "2a", 0, 0.1283, 0], ["Pd", "2a", 0.1789, 0.1251, 0.3365], ["Pd", "2a", 0.18, 0.3756, 0.8336], ["Pd", "2a", 0.465, 0.3744, 0.6386], ["Pd", "2a", 0.471, 0.1248, 0.1416], ["Pd", "2a", 0.526, 0.1251, 0.8524], ["Pd", "2a", 0.5354, 0.3756, 0.3567], ["Pd", "2a", 0.8139, 0.1259, 0.6588], ["Pd", "2a", 0.814, 0.3751, 0.1611], ["O", "2a", 0.0637, 0.3696, 0.2063], ["O", "2a", 0.0653, 0.1206, 0.7069], ["O", "2a", 0.251, 0.3776, 0.4509], ["O", "2a", 0.2538, 0.1276, 0.953], ["O", "2a", 0.3459, 0.1209, 0.6572], ["O", "2a", 0.3528, 0.3716, 0.1622], ["O", "2a", 0.3993, 0.1266, 0.353], ["O", "2a", 0.4131, 0.3762, 0.8665], ["O", "2a", 0.5736, 0.1264, 0.6169], ["O", "2a", 0.5769, 0.3766, 0.1213], ["O", "2a", 0.652, 0.3654, 0.834], ["O", "2a", 0.6539, 0.1166, 0.3371], ["O", "2a", 0.7401, 0.1259, 0.0419], ["O", "2a", 0.7449, 0.3769, 0.5443], ["O", "2a", 0.9226, 0.1202, 0.2874], ["O", "2a", 0.9275, 0.371, 0.7879]], "relaxed_in": "r²SCAN", "starting_structure": "a guess, made by putting other elements into another crystal's structure, and relaxing or resizing it with learned potentials"}, "ground_state": {"method": "r²SCAN", "program": "our DFT code", "energy_above_hull_meV_per_atom": 0, "magnetic_order": "ferromagnetic"}, "notes_on_the_results": {"notes": ["The basins leave out 2% of the cell, where the density is under 0.001 electrons per bohr³.", "The remaining notes are on the crystal's structure and ground state.", "The crystal's relaxation began in space group P2/c with 50 atoms in the primitive cell, and didn't keep that symmetry.", "The ground state's Fermi level lies about 0.3 eV above a gap of about 0.5 eV, with 4 electrons between them for every 50 atoms."]}, "run_times": {"this_property": ["Our DFT code, r²SCAN single point with Bader charges (50 atoms, 144 k-points, spin-polarised): 18 min on 16 vCPUs (AMD EPYC)."]}}